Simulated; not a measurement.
{"formula": "Hf4V3Mn5", "space_group": "Amm2", "property": "a calculation that gave no result", "of": {"calculation": "magnetocrystalline anisotropy", "settings": {"functional": "r2SCAN", "self-consistent": false}}, "method": {"name": "magnetocrystalline anisotropy, for the crystal as relaxed in r²SCAN", "program": "dft"}, "notes": ["The remaining notes are on the crystal's structure and ground state.", "r²SCAN can give a metal moments that are too large, or that the real one lacks, and can choose the wrong order."], "structure": {"cell": {"a": 8.017, "b": 5.268, "c": 8.933}, "sites": [["Hf", "4c", 0.1924, 0, 0], ["Hf", "4c", 0.3152, 0, 0.3328], ["V", "2a", 0, 0, 0.4963], ["V", "4c", 0.2579, 0, 0.6684], ["Mn", "2b", 0.5, 0, 0.8376], ["Mn", "4d", 0, 0.2466, 0.2516], ["Mn", "4e", 0.5, 0.2441, 0.0817]], "relaxed_in": "r²SCAN", "starting_structure": "a guess, made by putting other elements into another crystal's structure, and relaxing or resizing it with learned potentials"}, "ground_state": {"method": "r²SCAN", "program": "dft", "energy_above_hull_meV_per_atom": 15, "magnetic_order": "ferrimagnetic"}, "notes_on_the_results": {"notes": ["The anisotropy is not settled, since spin–orbit coupling cants the spins or mixes the levels too strongly for second variation to hold. Second variation gives K = 8.84 MJ/m³, which isn't given as a value. Spin–orbit coupling is added to the collinear state by second variation. In r²SCAN the spin moments within atomic spheres are Hf1 −0.40, Hf2 −0.44, V1 −1.22, V2 −1.52, Mn1 2.35, Mn2 2.75, Mn3 2.46 μB. The net spin moment gives μ₀M = 0.28 T. The magnetic atoms are taken to be those of V1, V2, Mn1, Mn2 and Mn3. The finest k-mesh has 1,960 points, with 110 empty bands and a smearing of 0.1 eV."]}, "run_times": {"this_calculation": ["r²SCAN single point with force-theorem magnetic anisotropy, 2 runs (12 atoms, 245 k-points, spin-polarised): 1.7 min and 5.6 min (1,960-point k-mesh for the non-self-consistent bands) on 16 vCPUs (AMD EPYC).", "pymatgen, Ewald sums of magnetic dipoles: 1 s on 4 vCPUs (Intel Xeon).", "Together these used 1.9 vCPU-hours."]}}